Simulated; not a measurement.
{"series": "Pairs of Na on a site of Cu with a defect on a site of Cu in cuprite Cu2O, at the charge -1", "what_changes": "the partner", "about": "These values are gathered from the members' own records, and the series may have further members that aren't given here. A pair of members is compared in the methods that have both. The methods disagree on it if two put it in opposite orders, each by more than any stated margin, and it's otherwise too close to tell if one is within that margin. Signs are counted likewise. A percentage is null where the mean size is within the margin. Agreement between methods doesn't show that they're right.", "quantities": [{"quantity": "the relaxation volume with the Fermi level tied to the valence band's edge, in Å³", "methods_and_checks": ["Plane-wave PAW DFT, from supercells' stresses, with each method on its own lattice. Against measurements, and as a share of their mean size, HSE06 missed the volumes of 12 dopants in Si, Ge, GaAs and diamond by 20% on average, the pressure shifts of 16 levels in Si, Ge, GaAs and InP by 19%, and the traceless dipoles of 6 defects in Si and diamond by 26%, with every clear sign right. Most of those levels' shifts are largely the band's own. No other host was checked, and so no oxide or nitride."], "members": [{"member": "Zn on a site of Cu", "HSE06": 7.9, "DD-r²SCAN": 4.0, "r²SCAN": 2.9, "HSEsol": 5.4}, {"member": "a vacancy of Cu", "HSE06": -5.6, "DD-r²SCAN": -7.5, "r²SCAN": -8.5}], "agreement": {"margin": 0.7, "all methods": {"on_each_member's_sign": {"agree": 2, "disagree": 0}, "on_each_pair's_order": {"agree": 1, "disagree": 0}}, "DD-r²SCAN against HSE06": {"on_each_member's_sign": {"agree": 2, "disagree": 0}, "on_each_pair's_order": {"agree": 1, "disagree": 0}, "mean_difference": -2.9, "mean_absolute_difference_as_percent_of_the_mean_size": 43.0, "mean_absolute_difference_in_changes_between_members_as_percent_of_their_mean_size": 14.8}, "r²SCAN against HSE06": {"on_each_member's_sign": {"agree": 2, "disagree": 0}, "on_each_pair's_order": {"agree": 1, "disagree": 0}, "mean_difference": -3.95, "mean_absolute_difference_as_percent_of_the_mean_size": 58.5, "mean_absolute_difference_in_changes_between_members_as_percent_of_their_mean_size": 15.6}}}]}